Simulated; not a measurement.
{"formula": "Mn3Sn", "space_group": "Pmmn", "property": "Bader charges", "method": {"name": "r²SCAN, with Bader's analysis of the density", "program": "our DFT code", "known_error": "In our tests on over 100 crystals, our DFT code's and VASP's mean charges of an element differed by 0.01 e in the median, and by about 0.3 e at most, in perchlorates, where our DFT code's match a calculation with all the electrons."}, "notes": ["Sites are numbered by element in the order of the structure's list, and are given only where an element's atoms differ by 0.05 e or more.", "A Bader charge is not an oxidation state: in a salt it's usually smaller, and in an alloy it also counts how the atoms share the space.", "Our own script averages the atoms' charges, and gives any maximum of the density on a bond between two like atoms of a non-metal or metalloid to those atoms.", "Electrons between the atoms, as in an electride, count as an atom's unless the density has a maximum there.", "The values leave out spin–orbit coupling.", "The remaining notes are on the crystal's structure and ground state.", "r²SCAN can give a metal moments that are too large, or that the real one lacks, and can choose the wrong order.", "r²SCAN's large moments on Mn made several metals' volumes over 5% too large in our tests."], "caution": "The crystal's structure or ground state is in some doubt; see the notes after the results.", "values": {"mean_charges_e": {"Mn": 0.23, "Sn": -0.69}, "charges_of_unlike_sites_e": {"Mn1": 0.28, "Mn2": 0.2}, "mean_basin_volumes_Å3": {"Mn": 14.1, "Sn": 22.5}}, "structure": {"origin_choice": 2, "cell": {"a": 4.68, "b": 5.731, "c": 4.84}, "sites": [["Mn", "2a", 0.25, 0.25, 0.1975], ["Mn", "4e", 0.25, 0.0012, 0.6795], ["Sn", "2b", 0.25, 0.75, 0.1831]], "relaxed_in": "r²SCAN", "starting_structure": "a guess, made by putting other elements into another crystal's structure, and relaxing or resizing it with learned potentials"}, "ground_state": {"method": "r²SCAN", "program": "our DFT code", "energy_above_hull_meV_per_atom": 12, "magnetic_order": "ferrimagnetic", "kind_of_order_is_decided_in_this_method": false}, "notes_on_the_results": {"notes": ["The remaining notes are on the crystal's structure and ground state.", "The crystal lies 12 meV per atom above another structure of this formula, one built by analogy with a form of Ni₃Sn, in space group Pm-3m.", "The magnetic order is undecided, since the lowest states are too close to rank with confidence."]}, "run_times": {"this_property": ["Our DFT code, r²SCAN single point with Bader charges (8 atoms, 768 k-points, spin-polarised): 40 s on 16 vCPUs (AMD EPYC)."]}}